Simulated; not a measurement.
{"reaction": "Zr(N(CH3)2)4 + N2H4 → Zr(N(CH3)2)3(NH2NH) + HN(CH3)2", "what": "Protolysis in the gas: the NH2NH of N2H4 takes the place of N(CH3)2 on Zr, and that leaves with its H.", "about": "One reaction of two uncharged molecules in the gas. The first is a precursor for atomic layer or chemical vapour deposition, a fragment of one or the product of its earlier exchanges, and the other a co-reactant, etchant, by-product or radical that it may meet. Such reactions run where doses overlap, and are only analogues of those on a surface. The reaction was listed by rule, so the same pair may react faster in another way, and its molecules may never have been made. Each is taken as a monomer, though some, such as BH3 and many of Al's, dimerise. Formulas show which atoms are joined, and no multiple bonds.", "method": {"program": "PySCF 2.15.1, in Gaussian basis sets with density fitting. Elements beyond Kr have scalar-relativistic core potentials, and lighter ones no relativity.", "search": "The learned potential OrbMol-v2 searched each molecule's shapes, conformers and spins. It sought the path from random guesses with the bonds half made, and by drawing the free molecules together, and followed each saddle down on both sides. Isomers of one complex are taken to interconvert freely.", "structures": "The lowest few forms of each molecule and the lowest path's saddles were relaxed in ωB97X-D3(BJ), in def2-TZVP with def2-SVP on C and H. So were that path's intermediates, and the reactants' complex and the deepest one where the potential binds them by over 34 kJ/mol, in one whole spin. That functional also gave the harmonic vibrations (by finite differences), the dipoles, the Mayer bond orders and the Hirshfeld charges, whose free atoms are spherical, spin-restricted Hartree–Fock ones.", "energies": "Single points on those structures in def2-TZVPD, with no counterpoise correction. ωB97M-V is the main method, and each molecule has the spin that is lowest in it. Open shells are unrestricted, and so is a singlet saddle, pair's complex or molecule with a partly filled d shell, where ωB97X-D3(BJ) finds that lower. Those states were tested for stability only in that functional, from which the others start. The d⁰ molecules of Cr, Ru and Os were tested too, unless a doubt says otherwise, but are taken as open shells only where all four functionals prefer that by 8 kJ/mol or more, since exact exchange favours it. Other singlet molecules are restricted and untested. r²SCAN has no exact exchange, and usually puts barriers too low. Spin–orbit coupling is left out, but for the levels of free O, OH and halogen atoms, which are from separate first-order PBE0 runs in our DFT code.", "thermal_terms": "Ideal gases at 1 bar, of rigid rotors with unscaled harmonic vibrations, each in one conformer. The entropy of modes under about 100 cm⁻¹ is damped by Grimme's formula. All the methods share these terms.", "rates": "Transition-state theory from the free reactants over each saddle, with Eckart's tunnelling. That is in series with their meeting, as hard spheres 5 Å across, and with the products' parting, by detailed balance with such a meeting (or for a single product, with its falling apart at kT/h). They're forward rates, in the limit of high pressure, with any complex in a steady state. An error of 10 kJ/mol changes one eightfold at 300 °C. The shared entropies' error can be tenfold too, and isn't in the spread."}, "known_errors": ["Against measurements on small molecules, ωB97M-V missed three of our five marks. Its reaction enthalpies are off by 7 kJ/mol on average (8%) in 27 cases with no transition metal, which passed, and by 20 (24%) in 14 with one, which missed. Its 16 rates of abstraction are off threefold on average, which passed. Its 12 other rates are off twentyfold, and their changes between like cases by 106%, which missed. The worst are its only two of transition metals: Ti(NMe2)4 with NH3 is ten million times too slow, for no known reason, and Fe(CO)4 with H2, which changes spin, 20,000 times too fast. Its 20 activation energies are off by 7 kJ/mol (42%), which missed. In that order CCSD(T), which lacks that Ti case, is off by 6%, 16%, elevenfold, eightfold and 21%. Four more cases have no calculated rate. Nearly all the rates are of silanes and germanes, and none is of Mo, W, Ru, Rh or Ir, nor of an exchange between centres, a silylation, an addition to an oxo or a transfer of O.", "In 47 random cases with a rate, most of them small, a separate search from other random starts gave one over ten times higher in 1 (2%), by 300,000 times, and over ten times lower in 2.", "DFT refines only the potential's lowest saddle for a stage, unless that fails. "], "molecules": {"Zr(N(CH3)2)4": {"spin": "singlet", "reacting_bonds": ["Zr–N 2.05 Å, order 0.90"], "charges_e": ["Zr +0.67"], "dipole_D": 0.02, "symmetry_number": 2}, "N2H4": {"spin": "singlet", "reacting_bonds": ["H–N 1.02 Å, order 0.99"], "dipole_D": 2.04, "symmetry_number": 2}, "Zr(N(CH3)2)3(NH2NH)": {"spin": "singlet", "reacting_bonds": ["Zr–N 2.06 Å, order 0.79; summed over that group's 2 donor atoms, 1.05"], "charges_e": ["Zr +0.65"], "dipole_D": 2.59, "symmetry_number": 1}, "HN(CH3)2": {"spin": "singlet", "reacting_bonds": ["H–N 1.01 Å, order 0.98"], "dipole_D": 1.07, "symmetry_number": 1}}, "reaction_enthalpy_at_298_K_kJ_mol": {"ωB97M-V": -29.2, "PW6B95-D3(BJ)": -27.3, "PBE0-D3(BJ)": -24.1, "r²SCAN-D4": -26.4, "range": "5.1 kJ/mol, 19% of their mean size", "signs": "agree"}, "of_which_zero_point_kJ_mol": 2.7, "reaction_entropy_at_298_K_J_mol_K": 5.7, "ωB97M-V_reaction_free_energy_at_1_bar_kJ_mol": {"100 °C": -31.9, "200 °C": -33.5, "300 °C": -35.1, "400 °C": -36.9}, "paths": [{"whole_spin": "singlet", "tries": 224, "path": "The lowest found. A lower one may exist.", "stages": [{"saddle_between": "the reactants' complex and the products' complex, by descents on the potential, whose saddle is like this one", "imaginary_mode_cm-1": "1134i", "enthalpy_over_the_free_reactants_at_298_K_kJ_mol": {"ωB97M-V": -22.0, "PW6B95-D3(BJ)": -16.7, "PBE0-D3(BJ)": -20.3, "r²SCAN-D4": -25.6, "range": "8.9 kJ/mol, 42% of their mean size", "signs": "agree"}, "of_which_zero_point_kJ_mol": -0.4, "entropy_at_298_K_J_mol_K": -200.9, "parting": ["Zr–N 2.29 Å, order 0.51", "H–N 1.22 Å, order 0.54"], "forming": ["Zr–N 2.36 Å, order 0.42; summed over that group's 2 donor atoms, 0.67", "H–N 1.36 Å, order 0.38"], "charge_on_the_first_reactants_atoms_e": -0.13, "structure_Å": "Zr 0.00 0.00 0.00; C -0.22 1.35 2.88; H -0.94 0.53 3.01; H 0.57 1.22 3.65; H -0.73 2.30 3.10; N 0.33 1.33 1.54; C 1.30 2.38 1.34; H 2.16 2.29 2.04; H 0.87 3.39 1.49; H 1.71 2.34 0.32; C -0.99 2.85 -1.14; H -0.31 3.55 -0.61; H -1.44 3.40 -1.99; H -1.81 2.60 -0.44; N -0.32 1.64 -1.57; C 0.71 1.91 -2.55; H 1.18 0.97 -2.90; H 0.31 2.43 -3.44; H 1.53 2.54 -2.14; C 2.97 -0.57 0.61; H 3.36 -1.57 0.89; H 2.59 -0.09 1.52; H 3.83 0.02 0.24; N 1.92 -0.67 -0.39; C 2.40 -1.33 -1.58; H 1.61 -1.40 -2.34; H 2.76 -2.36 -1.37; H 3.25 -0.77 -2.03; C -0.13 -2.22 2.03; H 0.93 -2.05 1.80; H -0.28 -1.98 3.10; H -0.33 -3.30 1.91; N -0.98 -1.41 1.17; C -2.38 -1.61 1.48; H -3.01 -0.96 0.86; H -2.60 -1.39 2.54; H -2.70 -2.66 1.31; N -0.94 -1.28 -1.88; H -0.91 -1.37 -2.89; H -1.13 -2.18 -1.45; N -1.85 -0.28 -1.43; H -1.32 0.75 -1.81; H -2.82 -0.55 -1.51"}], "lowest_complexes_found": [{"what": "the products' complex", "enthalpy_over_the_free_reactants_at_298_K_kJ_mol": {"ωB97M-V": -91.6, "PW6B95-D3(BJ)": -85.0, "PBE0-D3(BJ)": -77.6, "r²SCAN-D4": -81.3, "range": "14.0 kJ/mol, 17% of their mean size", "signs": "agree"}, "entropy_at_298_K_J_mol_K": -189.1, "parting": ["Zr–N 2.52 Å, order 0.24", "H–N 3.04 Å, order 0.00"], "forming": ["Zr–N 2.11 Å, order 0.81; summed over that group's 2 donor atoms, 1.15", "H–N 1.01 Å, order 0.94"], "charge_on_the_first_reactants_atoms_e": 0.0}, {"what": "the reactants' complex", "enthalpy_over_the_free_reactants_at_298_K_kJ_mol": {"ωB97M-V": -55.1, "PW6B95-D3(BJ)": -49.8, "PBE0-D3(BJ)": -50.1, "r²SCAN-D4": -50.9, "range": "5.3 kJ/mol, 10% of their mean size", "signs": "agree"}, "entropy_at_298_K_J_mol_K": -170.1, "parting": ["Zr–N 2.08 Å, order 0.82", "H–N 1.02 Å, order 0.98"], "forming": ["Zr–N 2.55 Å, order 0.28; summed over that group's 2 donor atoms, 0.32", "H–N 2.24 Å, order 0.00"], "charge_on_the_first_reactants_atoms_e": -0.17}]}], "rates": {"°C": [100, 200, 300, 400], "log10_rate_constant_cm3_per_molecule_and_s": {"ωB97M-V": [-13.7, -14.0, -14.2, -14.2], "PW6B95-D3(BJ)": [-14.4, -14.6, -14.6, -14.6], "PBE0-D3(BJ)": [-13.9, -14.2, -14.3, -14.3], "r²SCAN-D4": [-13.2, -13.6, -13.8, -13.9], "range": [1.2, 1.0, 0.8, 0.7]}, "ωB97M-V_log10_chance_per_collision": [-4.3, -4.7, -4.9, -4.9], "ωB97M-V_limited_at_300_°C_by": "a saddle", "ωB97M-V_tunnelling_factor_at_the_highest_saddle": [1.0, 1.0, 1.0, 1.0]}, "doubts": ["Some of these results are doubtful; see the notes after them."], "notes_on_the_results": {"doubts": ["Its highest saddle lies below the free reactants in electronic energy, where transition-state theory overstates the rate. No barrier was sought on the way into the complex before it."]}, "run_times": ["search over shapes, conformers and spins, with the learned potential OrbMol-v2, 2 runs (33 to 37 atoms): 177 to 193 s each on 16 vCPUs (AMD EPYC).", "ωB97X-D3(BJ) relaxations and vibrations, and single points in four functionals, in PySCF, 2 runs (33 to 37 atoms): 5,723 to 5,958 s each on 16 vCPUs (AMD EPYC, Intel Xeon).", "search over shapes, conformers and spins, with the learned potential OrbMol-v2, 2 runs (6 to 10 atoms): 16 to 25 s each on 4 vCPUs (AMD EPYC).", "ωB97X-D3(BJ) relaxations and vibrations, and single points in four functionals, in PySCF, 2 runs (6 to 10 atoms): 35 to 95 s each on 4 vCPUs (AMD EPYC).", "search for a reaction's path, with the learned potential OrbMol-v2 (43 atoms): 3,974 s on 16 vCPUs (AMD EPYC).", "ωB97X-D3(BJ) saddle search and vibrations, and single points in four functionals, in PySCF (43 atoms): 5,489 s on 32 vCPUs (AMD EPYC).", "ωB97X-D3(BJ) relaxation of a complex, its vibrations, and single points in four functionals, in PySCF, 2 runs (43 atoms): 9,498 to 9,802 s each on 32 vCPUs (AMD EPYC, Intel Xeon).", "search for a reaction's path, with the learned potential OrbMol-v2 (43 atoms): 2,515 s on 32 vCPUs (AMD EPYC)."]}